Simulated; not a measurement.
{"series": "Covers on the 0.99 nm (110) film of CuAl2 (θ phase) with both faces ending in Al that, as cut, lies 1.35 Å above the next layer, of Al", "what_changes": "the element on its upper face, at 4.9 atoms per nm²", "about": "These values are gathered from the members' own records, and the series may have further members that aren't given here. A pair of members is compared in the methods that have both. The methods disagree on it if two put it in opposite orders, each by more than any stated margin, and it's otherwise too close to tell if one is within that margin. Signs are counted likewise. A percentage is null where the mean size is within the margin. Agreement between methods doesn't show that they're right.", "quantities": [{"quantity": "the change in the ballistic conductance along [001], in % of the bare film's", "methods_and_checks": ["Plane-wave DFT in VASP, for perfect, free-standing cuts through the crystal, relaxed in r²SCAN, and scaled to each other method's lattice. The cover has one atom in each repeat of the bare film, or 4.9 per nm². It's perfectly ordered, so it changes the bands but scatters nothing. Its atoms lie 4.8 Å apart, in rows that are 4.2 Å apart and run at 0° to [001] and 61° to [1-1-1]. Sizes are nominal. The ballistic conductance counts the open channels at 300 K, and isn't a resistivity. It hasn't been checked against measurements."], "members": [{"member": "Cl", "r²SCAN": -38.0, "PBEsol": -39.0, "RPBE": -41.0}, {"member": "F", "r²SCAN": -39.0, "PBEsol": -38.0, "RPBE": -38.0}, {"member": "H", "r²SCAN": -25.0, "PBEsol": -25.0, "RPBE": -27.0}, {"member": "N", "r²SCAN": -41.0, "PBEsol": -44.0, "RPBE": -44.0}, {"member": "O", "r²SCAN": -38.0, "PBEsol": -39.0, "RPBE": -38.0}], "agreement": {"margin": 3.0, "all methods": {"on_each_member's_sign": {"agree": 5, "disagree": 0}, "on_each_pair's_order": {"agree": 4, "disagree": 0, "too_close_to_tell": 6}}, "PBEsol against r²SCAN": {"on_each_member's_sign": {"agree": 5, "disagree": 0}, "on_each_pair's_order": {"agree": 4, "disagree": 0, "too_close_to_tell": 6}, "mean_difference": -0.8, "mean_absolute_difference_as_percent_of_the_mean_size": 3.3, "mean_absolute_difference_in_changes_between_members_as_percent_of_their_mean_size": 27.3}, "RPBE against r²SCAN": {"on_each_member's_sign": {"agree": 5, "disagree": 0}, "on_each_pair's_order": {"agree": 4, "disagree": 0, "too_close_to_tell": 6}, "mean_difference": -1.4, "mean_absolute_difference_as_percent_of_the_mean_size": 5.0, "mean_absolute_difference_in_changes_between_members_as_percent_of_their_mean_size": 33.3}}}, {"quantity": "the change in the ballistic conductance along [1-1-1], in % of the bare film's", "methods_and_checks": ["Plane-wave DFT in VASP, for perfect, free-standing cuts through the crystal, relaxed in r²SCAN, and scaled to each other method's lattice. The cover has one atom in each repeat of the bare film, or 4.9 per nm². It's perfectly ordered, so it changes the bands but scatters nothing. Its atoms lie 4.8 Å apart, in rows that are 4.2 Å apart and run at 0° to [001] and 61° to [1-1-1]. Sizes are nominal. The ballistic conductance counts the open channels at 300 K, and isn't a resistivity. It hasn't been checked against measurements."], "members": [{"member": "Cl", "r²SCAN": -42.0, "PBEsol": -42.0, "RPBE": -43.0}, {"member": "F", "r²SCAN": -37.0, "PBEsol": -36.0, "RPBE": -37.0}, {"member": "H", "r²SCAN": -28.0, "PBEsol": -30.0, "RPBE": -31.0}, {"member": "N", "r²SCAN": -42.0, "PBEsol": -44.0, "RPBE": -45.0}, {"member": "O", "r²SCAN": -37.0, "PBEsol": -37.0, "RPBE": -37.0}], "agreement": {"margin": 3.0, "all methods": {"on_each_member's_sign": {"agree": 5, "disagree": 0}, "on_each_pair's_order": {"agree": 8, "disagree": 0, "too_close_to_tell": 2}}, "PBEsol against r²SCAN": {"on_each_member's_sign": {"agree": 5, "disagree": 0}, "on_each_pair's_order": {"agree": 8, "disagree": 0, "too_close_to_tell": 2}, "mean_difference": -0.6, "mean_absolute_difference_as_percent_of_the_mean_size": 2.7, "mean_absolute_difference_in_changes_between_members_as_percent_of_their_mean_size": 24.2}, "RPBE against r²SCAN": {"on_each_member's_sign": {"agree": 5, "disagree": 0}, "on_each_pair's_order": {"agree": 8, "disagree": 0, "too_close_to_tell": 2}, "mean_difference": -1.4, "mean_absolute_difference_as_percent_of_the_mean_size": 3.8, "mean_absolute_difference_in_changes_between_members_as_percent_of_their_mean_size": 27.3}}}]}